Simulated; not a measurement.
{"material": "I4₁/amd CaCrO₄(101) on C2/m Ga₂O₃(100)", "family": "junctions of semiconductors and insulators", "design": {"substrate": "Ga2O3", "film": "CaCrO4", "fit": 1}, "method": "One abrupt interface between two stoichiometric slabs in vacuum, at 0 K, with the film strained to the substrate. Indices are on the axes of each space group's standard setting. Each crystal was relaxed beforehand in r²SCAN+rVV10 in VASP. The learned potential PET-MAD ranked its faces and endings, and with D3 chose the arrangement, and but for magnetic metals and some other magnets set the film's thinning and inner displacements and each slab's far face, which DFT holds as they are. r²SCAN+rVV10 in our DFT code (PAW, 480 eV, dipole correction) relaxed up to 6 Å on each side of the interface, and the same atoms of each slab alone, for up to three pairs of endings. The values are those of the pair with the highest work of separation less the cost of its two cuts, which is the potential's less what the bare slabs gain in DFT. Band edges are those of the unstrained bulk crystals in HSE06, plus any spin–orbit shift from r²SCAN in VASP, lined up by the atoms' potentials in each slab's middle, and followed to the interface along any field there.", "check_against_measurements": {"summary": "The valence offsets were compared with published measurements on 103 pairs, whatever face was measured, and the conduction offsets on 40, many of them derived from measured gaps. They were 0.91 and 0.93 eV off (root mean square). Half of the valence offsets were within 0.38 eV, but 19 missed by over 1 eV, and the worst by 3.9 eV. Sorted afterwards, those with a face that is said to be made neutral by a partly filled plane, or with a warning of a field, did no better than predicting no change, and those with a gap of over 6 eV were about 1.2 eV off. The work and the dipole are unchecked. About a fifth of the library was added after this comparison: most of its magnets, ordered alloys and semimetals, every crystal of over 24 atoms, and those with Pr, Nd or a noble gas.", "properties": {"valence offset": {"bar": "missed, with a mean error in a change of 0.92 eV, against a bar of 0.35 and 1.76 for predicting no change", "least_change_taken_as_resolved": "0.95 eV"}, "conduction offset": {"bar": "missed, with a mean error in a change of 0.70 eV, against a bar of 0.35 and 1.42 for predicting no change", "least_change_taken_as_resolved": "0.95 eV"}}}, "known_limit": "Our DFT code often warns that a k-mesh, which is shifted off Γ, lacks the crystal's symmetry. For 107 bulk crystals with that warning, the HSE06 gaps were within 0.1 eV of VASP's. Its effect on the slabs is untested.", "warnings": ["Nothing tests how far the two crystals would react in time, or whether this interface could be grown. Other faces, endings or oxygen contents can give very different values."], "substrate": {"formula": "Ga2O3", "space_group": "C2/m", "lattice_lengths_A": [12.235, 3.04, 5.807], "face": "(100)", "cells_in_the_ending": 1, "outer_planes_before_relaxing": "GaO₂, Ga at 1.0 Å, O₂ at 2.1 Å", "on_the_relaxed_bare_face": "each element's outermost atom lies at a depth of 0.0 Å for O and 0.3 Å for Ga", "hse06_gap_eV": 4.17, "r2scan_rvv10_gap_without_spin_orbit_coupling_eV": 2.97, "spin_orbit_coupling_included": true, "bare_ionisation_energy_eV": 8.13, "bare_electron_affinity_eV": 3.97}, "film": {"formula": "CaCrO4", "space_group": "I4_1/amd", "lattice_lengths_A": [7.217, 7.217, 6.256], "face": "(101)", "cells_in_the_ending": 1, "outer_planes_before_relaxing": "Ca, O₂ at 0.4 Å, O at 0.7 Å, CrO at 1.1 Å", "on_the_relaxed_bare_face": "each element's outermost atom lies at a depth of 0.0 Å for O, 0.0 Å for Ca and 0.7 Å for Cr", "note": "The lattice lengths are the unstrained crystal's, and the bare levels the strained film's.", "hse06_gap_eV": 3.56, "r2scan_rvv10_gap_without_spin_orbit_coupling_eV": 2.47, "spin_orbit_coupling_included": false, "bare_ionisation_energy_eV": 6.79, "bare_electron_affinity_eV": 3.23}, "fit": "2 cells of CaCrO₄(101) on 4 of Ga₂O₃(100), with [1-1-1] along [010], in 70.6 Å² and 256 atoms; the film is strained by +2.5% and −0.1% in the plane and −0.3% along its normal", "values": {"valence_offset_eV": 0.17, "conduction_offset_eV": -0.44, "work_of_separation_J_per_m2": 0.71, "shortest_distance_across_A": 2.06, "interface_dipole_eV": -1.18, "alignment": "straddling (type I), with the lower conduction edge in CaCrO₄ and the higher valence edge in CaCrO₄"}, "standard_errors": {}, "definitions": {"valence_offset_eV": "The film's valence edge less the substrate's.", "conduction_offset_eV": "The film's conduction edge less the substrate's.", "work_of_separation_J_per_m2": "The energy to part the interface into two relaxed slabs, with the film still strained.", "shortest_distance_across_A": "The shortest distance between an atom of the substrate and one of the film.", "interface_dipole_eV": "How far joining raises the film's levels against the substrate's, from where a common vacuum level puts them."}, "search": ["the learned potential PET-MAD, with D3's dispersion, relaxed 32 placings of 2 pairs of endings, and has a work of separation of 0.69 J/m² for this one", "Ga₂O₃ ends, before relaxing and in one cell of its face, in GaO₂, Ga at 1.0 Å, O₂ at 2.1 Å", "CaCrO₄ ends, before relaxing and in one cell of its face, in Ca, O₂ at 0.4 Å, O at 0.7 Å, CrO at 1.1 Å"], "other_endings": ["in the same DFT with CaCrO₄ ending in O, CrO at 1.7 Å, O₂ at 2.4 Å, Ca at 2.8 Å, which ranks 0.51 J/m² behind: valence offset −2.29 eV, conduction offset −2.90 eV, dipole −0.74 eV and work of separation 0.25 J/m², with a bare ionisation energy of 9.68 eV for CaCrO₄ and O–Ga nearest across (its joined cell's furthest atom, of O, moved 0.65 Å; less sure, for charge in r²SCAN's own bands)"], "bonding": "shortest distance across 2.06 Å (O–Ga, the film's atom first); contacts within 1.17 times their covalent radii and 0.7 Å of both atoms' shortest: O–Ga 2.8 per nm² at 2.06–2.15 Å, Ca–O 2.8 per nm² at 2.32–2.44 Å", "structure": {"cell_A": [[-6.079, 0.0, 0.0], [-3.04, -11.614, 0.0], [0.0, 0.0, 56.0]], "symbols": "O O Ga Ga O O Ga Ga O O O O Ga Ga O O Ga Ga O O O O Ga Ga O O Ga Ga O O O O Ga Ga O O Ga Ga O O O O Ga Ga O O Ga Ga O O O O Ga Ga O O Ga Ga O O O O Ga Ga O O Ga Ga O O O O Ga Ga O O Ga Ga O O O O Ga Ga O O Ga Ga O O O O Ga Ga O O Ga Ga O O O O Ga Ga O O Ga Ga O O O O Ga Ga O O Ga Ga O O O O Ga Ga O O Ga Ga O O O O Ga Ga O O Ga Ga O O O O Ga Ga O O Ga Ga O O O O Ga Ga O O Ga Ga O O Ca O O O O Cr Cr O O O O Ca Ca O O O O Cr Cr O O O O Ca Ca O O O O Cr Cr O O O O Ca Ca O O O O Cr Cr O O O O Ca Ca O O O O Cr Cr O O O O Ca Ca O O O O Cr Cr O O O O Ca Ca O O O O Cr Cr O O O O Ca Ca O O O O Cr Cr O O O O Ca", "substrate_atoms": 160, "positions_from_the_learned_potential_A": [[-4.56, -4.59, 7.45], [-4.56, -1.28, 7.47], [-6.08, -0.03, 7.73], [-4.56, -2.94, 8.33], [-6.08, -2.95, 9.39], [-6.08, -5.81, 9.62], [-4.56, -0.04, 10.63], [-3.04, -2.85, 11.34], [-4.56, -1.65, 11.47], [-4.56, -4.23, 11.54], [-6.08, -3.06, 13.36], [-3.04, -5.67, 13.45], [-4.56, -4.45, 13.53], [-6.08, -1.47, 14.34], [-4.56, -1.51, 15.38], [-4.56, -4.32, 15.46], [-6.08, -4.36, 16.5], [-4.56, -1.38, 17.31], [-6.08, -0.16, 17.39], [-6.08, -2.77, 17.47], [-4.56, -1.6, 19.3], [-4.56, -4.21, 19.39], [-6.08, -3.0, 19.47], [-4.56, -0.01, 20.28], [-6.08, -0.05, 21.32], [-6.08, -2.86, 21.4], [-4.56, -2.91, 22.44], [-3.04, -5.73, 23.25], [-4.56, -4.51, 23.33], [-4.56, -1.31, 23.41], [-6.07, -0.14, 25.24], [-3.03, -2.75, 25.32], [-4.55, -1.54, 25.41], [-6.04, -4.36, 26.18], [-4.54, -4.37, 27.25], [-4.55, -1.42, 27.35], [-6.09, -1.47, 28.32], [-4.49, -4.25, 29.2], [-6.08, -3.04, 29.35], [-6.0, -5.65, 29.4], [-1.52, -4.59, 7.45], [-1.52, -1.28, 7.47], [-3.04, -0.03, 7.73], [-1.52, -2.94, 8.33], [-3.04, -2.95, 9.39], [-3.04, -5.81, 9.62], [-1.52, -0.04, 10.63], [-6.08, -2.85, 11.34], [-1.52, -1.65, 11.47], [-1.52, -4.23, 11.54], [-3.04, -3.06, 13.36], [-6.08, -5.67, 13.45], [-1.52, -4.45, 13.53], [-3.04, -1.47, 14.34], [-1.52, -1.51, 15.38], [-1.52, -4.32, 15.46], [-3.04, -4.36, 16.5], [-1.52, -1.38, 17.31], [-3.04, -0.16, 17.39], [-3.04, -2.77, 17.47], [-1.52, -1.6, 19.3], [-1.52, -4.21, 19.39], [-3.04, -3.0, 19.47], [-1.52, -0.01, 20.28], [-3.04, -0.05, 21.32], [-3.04, -2.86, 21.4], [-1.52, -2.91, 22.44], [-6.08, -5.73, 23.25], [-1.52, -4.51, 23.33], [-1.52, -1.31, 23.41], [-3.06, -0.14, 25.24], [-6.07, -2.74, 25.32], [-1.52, -1.54, 25.4], [-3.02, -4.35, 26.22], [-1.47, -4.41, 27.21], [-1.53, -1.41, 27.32], [-3.03, -1.39, 28.4], [-1.48, -4.36, 29.12], [-2.96, -3.06, 29.19], [-3.01, -5.66, 29.37], [-4.56, -10.4, 7.45], [-4.56, -7.09, 7.47], [-6.08, -5.84, 7.73], [-4.56, -8.75, 8.33], [-6.08, -8.76, 9.39], [-3.04, -0.01, 9.62], [-4.56, -5.85, 10.63], [-3.04, -8.66, 11.34], [-4.56, -7.46, 11.47], [-4.56, -10.04, 11.54], [-6.08, -8.87, 13.36], [-3.04, -11.47, 13.45], [-4.56, -10.26, 13.53], [-6.08, -7.27, 14.34], [-4.56, -7.32, 15.38], [-4.56, -10.13, 15.46], [-6.08, -10.17, 16.5], [-4.56, -7.18, 17.31], [-6.08, -5.97, 17.39], [-6.08, -8.58, 17.47], [-4.56, -7.41, 19.3], [-4.56, -10.02, 19.39], [-6.08, -8.8, 19.47], [-4.56, -5.82, 20.28], [-6.08, -5.86, 21.32], [-6.08, -8.67, 21.4], [-4.56, -8.71, 22.44], [-3.04, -11.53, 23.25], [-4.56, -10.32, 23.33], [-4.56, -7.12, 23.41], [-6.07, -5.95, 25.24], [-3.04, -8.55, 25.32], [-4.57, -7.36, 25.41], [-6.14, -10.16, 26.2], [-4.58, -10.2, 27.16], [-4.56, -7.21, 27.34], [-6.08, -7.24, 28.37], [-4.62, -10.12, 29.04], [-6.08, -8.85, 29.3], [-6.08, -11.41, 29.33], [-7.6, -10.4, 7.45], [-7.6, -7.09, 7.47], [-3.04, -5.84, 7.73], [-7.6, -8.75, 8.33], [-3.04, -8.76, 9.39], [-6.08, -0.01, 9.62], [-7.6, -5.85, 10.63], [-6.08, -8.66, 11.34], [-7.6, -7.46, 11.47], [-7.6, -10.04, 11.54], [-3.04, -8.87, 13.36], [-6.08, -11.47, 13.45], [-7.6, -10.26, 13.53], [-3.04, -7.27, 14.34], [-7.6, -7.32, 15.38], [-7.6, -10.13, 15.46], [-3.04, -10.17, 16.5], [-7.6, -7.18, 17.31], [-3.04, -5.97, 17.39], [-3.04, -8.58, 17.47], [-7.6, -7.41, 19.3], [-7.6, -10.02, 19.39], [-3.04, -8.8, 19.47], [-7.6, -5.82, 20.28], [-3.04, -5.86, 21.32], [-3.04, -8.67, 21.4], [-7.6, -8.71, 22.44], [-6.08, -11.53, 23.25], [-7.6, -10.32, 23.33], [-7.6, -7.12, 23.41], [-3.04, -5.94, 25.24], [-6.1, -8.55, 25.33], [-7.61, -7.34, 25.41], [-3.03, -10.16, 26.2], [-7.63, -10.19, 27.28], [-7.6, -7.21, 27.35], [-3.04, -7.24, 28.38], [-7.63, -10.13, 29.3], [-3.12, -8.89, 29.25], [-3.14, -11.5, 29.35], [-4.09, -11.54, 48.54], [-8.43, -9.94, 48.55], [-6.76, -7.82, 48.55], [-3.78, -7.14, 48.05], [-5.83, -10.27, 47.9], [-7.14, -9.24, 47.84], [-4.0, -7.01, 46.45], [-0.76, -0.2, 46.33], [-7.4, -9.05, 46.22], [-4.21, -0.57, 45.7], [-4.28, -8.47, 45.76], [-5.53, -10.51, 45.38], [-2.39, -8.3, 44.18], [-6.67, -6.67, 43.83], [-3.62, -10.36, 43.75], [-6.63, -9.75, 43.45], [-4.21, -7.09, 43.08], [-0.86, -0.19, 43.0], [-6.88, -9.55, 41.82], [-8.1, -8.45, 41.75], [-4.16, -11.6, 41.38], [-5.64, -8.88, 40.98], [-7.17, -10.99, 41.07], [-3.79, -7.26, 40.65], [-5.25, -10.78, 39.46], [-3.41, -9.16, 39.12], [-1.87, -7.04, 39.04], [-0.33, -0.63, 38.73], [-7.03, -9.59, 38.36], [-8.24, -8.49, 38.29], [-0.58, -0.42, 37.11], [-4.84, -10.94, 37.03], [-2.42, -8.29, 36.66], [-8.46, -11.37, 36.27], [-5.43, -7.68, 36.35], [-6.65, -9.76, 35.93], [-3.54, -7.51, 34.72], [-3.26, -0.06, 34.37], [-4.75, -9.55, 34.38], [-7.81, -9.14, 33.91], [-0.62, -0.37, 33.78], [-4.98, -11.0, 33.65], [-7.93, -8.77, 32.32], [-3.2, -7.82, 32.24], [-5.15, -10.81, 32.05], [-6.65, -7.92, 31.87], [-8.03, -10.13, 31.34], [-0.39, -0.74, 31.49], [-5.61, -5.74, 48.54], [-3.87, -4.14, 48.55], [-2.2, -2.01, 48.55], [-5.3, -1.34, 48.05], [-1.27, -4.46, 47.9], [-2.58, -3.43, 47.84], [-5.52, -1.21, 46.45], [-5.32, -6.01, 46.33], [-2.84, -3.24, 46.22], [-2.69, -6.38, 45.7], [-5.8, -2.67, 45.76], [-7.05, -4.7, 45.38], [-3.91, -2.49, 44.18], [-2.11, -0.86, 43.83], [-5.14, -4.55, 43.75], [-2.07, -3.95, 43.45], [-5.73, -1.29, 43.08], [-5.42, -6.0, 43.0], [-2.32, -3.74, 41.82], [-3.54, -2.65, 41.75], [-5.68, -5.79, 41.38], [-1.08, -3.07, 40.98], [-2.61, -5.19, 41.07], [-5.31, -1.45, 40.65], [-6.77, -4.98, 39.46], [-4.93, -3.35, 39.12], [-3.39, -1.24, 39.04], [-4.88, -6.44, 38.73], [-2.47, -3.78, 38.36], [-3.68, -2.68, 38.29], [-5.14, -6.23, 37.11], [-6.36, -5.14, 37.03], [-3.94, -2.48, 36.66], [-3.9, -5.56, 36.27], [-0.87, -1.87, 36.35], [-2.1, -3.96, 35.92], [-5.05, -1.71, 34.75], [-1.74, -5.91, 34.45], [-6.36, -3.72, 34.31], [-3.35, -3.37, 33.87], [-5.18, -6.11, 33.71], [-6.57, -5.21, 33.63], [-3.51, -2.96, 32.3], [-4.63, -1.75, 32.31], [-6.92, -5.07, 32.07], [-2.1, -2.37, 31.75], [-4.12, -4.21, 31.36], [-4.9, -6.44, 31.44]], "relaxed_positions_A": [[-4.56, -4.59, 7.45], [-4.56, -1.28, 7.47], [-6.08, -0.03, 7.73], [-4.56, -2.94, 8.33], [-6.08, -2.95, 9.39], [-6.08, -5.81, 9.62], [-4.56, -0.04, 10.63], [-3.04, -2.85, 11.34], [-4.56, -1.65, 11.47], [-4.56, -4.23, 11.54], [-6.08, -3.06, 13.36], [-3.04, -5.67, 13.45], [-4.56, -4.45, 13.53], [-6.08, -1.47, 14.34], [-4.56, -1.51, 15.38], [-4.56, -4.32, 15.46], [-6.08, -4.36, 16.5], [-4.56, -1.38, 17.31], [-6.08, -0.16, 17.39], [-6.08, -2.77, 17.47], [-4.56, -1.6, 19.3], [-4.56, -4.21, 19.39], [-6.08, -3.0, 19.47], [-4.56, -0.01, 20.28], [-6.08, -0.05, 21.32], [-6.08, -2.86, 21.4], [-4.56, -2.91, 22.44], [-3.04, -5.73, 23.25], [-4.56, -4.51, 23.33], [-4.56, -1.31, 23.41], [-6.07, -0.14, 25.24], [-3.03, -2.75, 25.33], [-4.55, -1.54, 25.4], [-6.03, -4.36, 26.19], [-4.54, -4.37, 27.26], [-4.55, -1.42, 27.34], [-6.09, -1.47, 28.32], [-4.48, -4.25, 29.21], [-6.07, -3.04, 29.35], [-6.0, -5.65, 29.39], [-1.52, -4.59, 7.45], [-1.52, -1.28, 7.47], [-3.04, -0.03, 7.73], [-1.52, -2.94, 8.33], [-3.04, -2.95, 9.39], [-3.04, -5.81, 9.62], [-1.52, -0.04, 10.63], [-6.08, -2.85, 11.34], [-1.52, -1.65, 11.47], [-1.52, -4.23, 11.54], [-3.04, -3.06, 13.36], [-6.08, -5.67, 13.45], [-1.52, -4.45, 13.53], [-3.04, -1.47, 14.34], [-1.52, -1.51, 15.38], [-1.52, -4.32, 15.46], [-3.04, -4.36, 16.5], [-1.52, -1.38, 17.31], [-3.04, -0.16, 17.39], [-3.04, -2.77, 17.47], [-1.52, -1.6, 19.3], [-1.52, -4.21, 19.39], [-3.04, -3.0, 19.47], [-1.52, -0.01, 20.28], [-3.04, -0.05, 21.32], [-3.04, -2.86, 21.4], [-1.52, -2.91, 22.44], [-6.08, -5.73, 23.25], [-1.52, -4.51, 23.33], [-1.52, -1.31, 23.41], [-3.06, -0.14, 25.24], [-6.07, -2.74, 25.33], [-1.52, -1.54, 25.4], [-3.02, -4.35, 26.23], [-1.47, -4.41, 27.22], [-1.52, -1.41, 27.31], [-3.03, -1.4, 28.39], [-1.47, -4.36, 29.12], [-2.95, -3.07, 29.17], [-3.0, -5.66, 29.36], [-4.56, -10.4, 7.45], [-4.56, -7.09, 7.47], [-6.08, -5.84, 7.73], [-4.56, -8.75, 8.33], [-6.08, -8.76, 9.39], [-3.04, -0.01, 9.62], [-4.56, -5.85, 10.63], [-3.04, -8.66, 11.34], [-4.56, -7.46, 11.47], [-4.56, -10.04, 11.54], [-6.08, -8.87, 13.36], [-3.04, -11.47, 13.45], [-4.56, -10.26, 13.53], [-6.08, -7.27, 14.34], [-4.56, -7.32, 15.38], [-4.56, -10.13, 15.46], [-6.08, -10.17, 16.5], [-4.56, -7.18, 17.31], [-6.08, -5.97, 17.39], [-6.08, -8.58, 17.47], [-4.56, -7.41, 19.3], [-4.56, -10.02, 19.39], [-6.08, -8.8, 19.47], [-4.56, -5.82, 20.28], [-6.08, -5.86, 21.32], [-6.08, -8.67, 21.4], [-4.56, -8.71, 22.44], [-3.04, -11.53, 23.25], [-4.56, -10.32, 23.33], [-4.56, -7.12, 23.41], [-6.07, -5.95, 25.24], [-3.04, -8.55, 25.33], [-4.56, -7.36, 25.41], [-6.14, -10.16, 26.2], [-4.59, -10.2, 27.17], [-4.56, -7.21, 27.34], [-6.08, -7.24, 28.37], [-4.62, -10.13, 29.04], [-6.08, -8.85, 29.29], [-6.09, -11.41, 29.32], [-7.6, -10.4, 7.45], [-7.6, -7.09, 7.47], [-3.04, -5.84, 7.73], [-7.6, -8.75, 8.33], [-3.04, -8.76, 9.39], [-6.08, -0.01, 9.62], [-7.6, -5.85, 10.63], [-6.08, -8.66, 11.34], [-7.6, -7.46, 11.47], [-7.6, -10.04, 11.54], [-3.04, -8.87, 13.36], [-6.08, -11.47, 13.45], [-7.6, -10.26, 13.53], [-3.04, -7.27, 14.34], [-7.6, -7.32, 15.38], [-7.6, -10.13, 15.46], [-3.04, -10.17, 16.5], [-7.6, -7.18, 17.31], [-3.04, -5.97, 17.39], [-3.04, -8.58, 17.47], [-7.6, -7.41, 19.3], [-7.6, -10.02, 19.39], [-3.04, -8.8, 19.47], [-7.6, -5.82, 20.28], [-3.04, -5.86, 21.32], [-3.04, -8.67, 21.4], [-7.6, -8.71, 22.44], [-6.08, -11.53, 23.25], [-7.6, -10.32, 23.33], [-7.6, -7.12, 23.41], [-3.03, -5.94, 25.25], [-6.1, -8.55, 25.33], [-7.61, -7.34, 25.41], [-3.03, -10.16, 26.21], [-7.63, -10.19, 27.29], [-7.6, -7.21, 27.35], [-3.04, -7.25, 28.38], [-7.63, -10.13, 29.31], [-3.12, -8.89, 29.24], [-3.14, -11.51, 29.35], [-4.09, -11.55, 48.51], [-8.43, -9.95, 48.53], [-6.76, -7.82, 48.52], [-3.78, -7.15, 48.02], [-5.83, -10.27, 47.88], [-7.14, -9.24, 47.81], [-4.0, -7.02, 46.43], [-0.76, -0.2, 46.3], [-7.4, -9.05, 46.2], [-4.21, -0.58, 45.68], [-4.28, -8.48, 45.74], [-5.53, -10.51, 45.35], [-2.38, -8.3, 44.16], [-6.67, -6.67, 43.81], [-3.61, -10.36, 43.73], [-6.62, -9.76, 43.42], [-4.21, -7.1, 43.05], [-0.86, -0.2, 42.98], [-6.88, -9.55, 41.79], [-8.09, -8.46, 41.72], [-4.16, -11.61, 41.35], [-5.64, -8.88, 40.96], [-7.17, -11.0, 41.04], [-3.79, -7.26, 40.63], [-5.25, -10.79, 39.43], [-3.4, -9.16, 39.09], [-1.87, -7.05, 39.02], [-0.32, -0.64, 38.71], [-7.03, -9.59, 38.34], [-8.24, -8.49, 38.26], [-0.58, -0.43, 37.08], [-4.83, -10.95, 37.01], [-2.42, -8.29, 36.64], [-8.46, -11.37, 36.24], [-5.43, -7.68, 36.33], [-6.65, -9.76, 35.91], [-3.54, -7.51, 34.71], [-3.27, -0.05, 34.35], [-4.76, -9.54, 34.37], [-7.82, -9.14, 33.9], [-0.63, -0.36, 33.76], [-4.99, -10.99, 33.63], [-7.95, -8.77, 32.31], [-3.23, -7.83, 32.22], [-5.15, -10.81, 32.02], [-6.67, -7.92, 31.85], [-8.03, -10.14, 31.33], [-0.41, -0.74, 31.48], [-5.61, -5.74, 48.51], [-3.87, -4.14, 48.53], [-2.2, -2.02, 48.52], [-5.3, -1.34, 48.02], [-1.27, -4.46, 47.88], [-2.58, -3.44, 47.81], [-5.52, -1.21, 46.43], [-5.32, -6.01, 46.3], [-2.84, -3.24, 46.2], [-2.69, -6.38, 45.68], [-5.8, -2.67, 45.74], [-7.05, -4.71, 45.35], [-3.9, -2.49, 44.16], [-2.11, -0.87, 43.81], [-5.13, -4.56, 43.73], [-2.07, -3.95, 43.42], [-5.73, -1.29, 43.05], [-5.42, -6.0, 42.98], [-2.32, -3.75, 41.79], [-3.54, -2.65, 41.72], [-5.68, -5.8, 41.35], [-1.08, -3.07, 40.96], [-2.61, -5.19, 41.04], [-5.31, -1.45, 40.63], [-6.77, -4.98, 39.43], [-4.92, -3.36, 39.09], [-3.39, -1.24, 39.02], [-4.88, -6.44, 38.71], [-2.47, -3.78, 38.34], [-3.68, -2.69, 38.26], [-5.14, -6.24, 37.08], [-6.35, -5.14, 37.01], [-3.94, -2.48, 36.64], [-3.9, -5.57, 36.24], [-0.87, -1.88, 36.33], [-2.1, -3.97, 35.9], [-5.05, -1.71, 34.73], [-1.75, -5.9, 34.42], [-6.37, -3.71, 34.29], [-3.37, -3.39, 33.86], [-5.19, -6.11, 33.69], [-6.58, -5.2, 33.61], [-3.53, -2.96, 32.29], [-4.65, -1.76, 32.3], [-6.91, -5.06, 32.04], [-2.12, -2.38, 31.75], [-4.13, -4.21, 31.33], [-4.92, -6.44, 31.43]], "largest_force_eV_per_A": 0.071}, "notes_on_the_results": {"warnings": ["In the slab of CaCrO₄, the elements' potentials have shifted from the bulk's by amounts that differ by 0.25 eV, and their mean places its edges."]}, "run_times": ["structure search with the learned potential PET-MAD and D3 (256 atoms): 747 s on 16 vCPUs (Intel Xeon).", "r²SCAN+rVV10 potentials and edges of a bulk crystal in our DFT code, 2 runs (10 to 12 atoms): 6 s each on 16 vCPUs (AMD EPYC, Intel Xeon).", "HSE06 band edges of a bulk crystal in our DFT code, 2 runs (10 to 12 atoms): 10 to 11 s each on 16 vCPUs (AMD EPYC, Intel Xeon).", "r²SCAN+rVV10 relaxation of a slab in our DFT code, 5 runs (96 to 256 atoms): 91 to 1,819 s each on 16 vCPUs (AMD EPYC, Intel Xeon).", "r²SCAN+rVV10 single point of a slab in our DFT code, 5 runs (96 to 256 atoms): 81 to 492 s each on 16 vCPUs (AMD EPYC, Intel Xeon)."]}